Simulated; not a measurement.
{"material": "amorphous Si₅₄La₃₈Sc₈ oxynitride with 22% N", "family": "silicate, aluminate and oxynitride glasses", "design": {"Al": 0, "Mg": 0, "Sr": 0, "La": 38, "Y": 0, "Sc": 8, "Ta": 0, "Ti": 0, "nitrogen": 22}, "nominal_atomic_percent": {"Si": 20.81, "La": 14.65, "Sc": 3.08, "O": 47.94, "N": 13.52}, "method": "One small cell of this glass, which a learned potential quenched from the melt. r²SCAN in the DFT code relaxed the atoms without spin, in a cell whose volume the potential had set, and HSE06 was run on the result. A gap lies between a cell's highest filled and lowest empty levels at Γ, so tail and defect states count. The formation energy is from the elements' crystals and O₂ and N₂ molecules, with no correction. The quench is many orders of magnitude faster than any real melt's, and the glass has no hydrogen or pores, so a deposited film may be denser or lighter. This composition may crystallise, unmix or lose nitrogen when it is really melted.", "check_against_measurements": "None of these values has been checked against measurements.", "atoms_in_the_cell": {"La": 12, "N": 11, "O": 40, "Sc": 3, "Si": 17}, "shows_crystalline_order": false, "formation_energy_ev_per_atom": -2.893, "r2scan_gap_ev": 3.251, "hse06_gap_ev": 4.273, "relaxation": {"converged": true, "steps": 19, "energy_change_ev": -0.27, "largest_force_left_ev_per_angstrom": 0.064}, "structure_from_the_learned_potential": {"cubic_cell_side_angstrom": 10.526, "positions_angstrom": {"La": [[2.638, 5.724, 6.648], [6.694, 0.196, 6.835], [0.875, 7.536, 9.95], [0.821, 3.488, 10.342], [4.339, 2.127, 0.986], [5.283, 9.064, 3.144], [5.475, 5.053, 3.759], [9.556, 7.903, 6.39], [1.658, 0.023, 2.488], [2.721, 9.662, 6.412], [0.253, 2.114, 5.389], [6.588, 5.696, 8.003]], "N": [[2.049, 4.905, 1.346], [1.156, 8.083, 2.241], [7.266, 0.119, 3.616], [9.725, 6.094, 3.445], [6.037, 2.178, 5.186], [0.969, 3.805, 3.862], [3.257, 0.028, 0.455], [0.532, 10.146, 10.265], [3.813, 6.935, 2.515], [7.188, 5.659, 1.917], [1.782, 6.447, 4.484]], "O": [[9.193, 0.686, 8.222], [1.267, 7.891, 6.921], [5.874, 7.241, 4.61], [5.943, 6.929, 10.093], [9.432, 4.295, 1.264], [8.312, 10.097, 10.422], [5.069, 9.364, 5.858], [3.609, 3.4, 3.148], [10.092, 0.646, 3.488], [9.228, 8.703, 3.49], [4.791, 0.924, 3.158], [4.171, 1.414, 7.163], [5.898, 9.443, 0.92], [8.894, 5.814, 7.822], [6.58, 2.743, 2.55], [2.284, 0.997, 4.913], [9.609, 8.631, 8.622], [4.742, 5.013, 1.0], [7.472, 2.61, 7.529], [4.663, 7.034, 7.068], [7.106, 7.976, 6.857], [6.915, 4.705, 5.885], [9.026, 2.577, 9.936], [9.443, 7.069, 1.194], [3.167, 6.951, 10.398], [2.778, 9.113, 8.869], [2.223, 3.103, 6.888], [8.68, 2.828, 5.193], [6.799, 4.451, 10.08], [0.839, 5.317, 8.592], [8.969, 10.137, 5.662], [0.084, 5.163, 5.979], [5.987, 9.936, 8.985], [4.156, 4.432, 5.59], [3.28, 2.986, 9.386], [2.929, 8.936, 4.022], [1.923, 0.995, 8.466], [9.999, 3.267, 7.715], [1.78, 2.338, 1.665], [6.519, 1.468, 0.144]], "Sc": [[4.492, 8.649, 10.05], [3.803, 2.473, 5.225], [7.699, 3.153, 0.846]], "Si": [[7.275, 3.149, 5.843], [5.677, 7.852, 6.084], [2.997, 2.189, 8.003], [6.714, 10.395, 10.399], [0.515, 5.359, 4.296], [10.13, 7.615, 2.645], [9.598, 10.047, 9.419], [10.179, 4.916, 7.543], [6.292, 1.5, 3.611], [6.214, 5.657, 0.54], [3.362, 5.977, 1.188], [2.079, 3.709, 2.602], [8.855, 2.275, 8.384], [2.135, 10.401, 9.725], [8.873, 5.649, 1.97], [8.846, 10.257, 4.013], [2.404, 7.505, 3.325]]}}, "structure_relaxed_by_dft": {"cubic_cell_side_angstrom": 10.526, "positions_angstrom": {"La": [[2.665, 5.688, 6.703], [6.951, 0.115, 6.669], [0.917, 7.596, 9.625], [0.829, 3.447, 10.383], [4.339, 2.168, 0.948], [5.347, 9.022, 3.119], [5.471, 5.024, 3.731], [9.626, 7.786, 6.322], [1.745, 0.043, 2.562], [2.832, 9.725, 6.41], [0.27, 2.172, 5.352], [6.632, 5.68, 7.997]], "N": [[2.077, 4.908, 1.345], [1.154, 8.175, 2.364], [7.25, 0.128, 3.795], [9.753, 6.14, 3.424], [5.931, 2.211, 5.181], [1.02, 3.884, 3.893], [3.214, 0.103, 0.462], [0.503, 10.094, 10.159], [3.759, 6.932, 2.573], [7.217, 5.619, 1.884], [1.717, 6.569, 4.612]], "O": [[9.099, 0.73, 8.193], [1.247, 7.777, 7.223], [5.837, 7.198, 4.617], [5.957, 6.914, 10.05], [9.437, 4.244, 1.327], [8.307, 10.132, 10.426], [5.149, 9.366, 5.865], [3.628, 3.413, 3.171], [10.106, 0.651, 3.484], [9.089, 8.733, 3.266], [4.802, 0.871, 3.106], [4.073, 1.392, 7.149], [5.879, 9.441, 0.854], [8.954, 5.817, 7.908], [6.611, 2.721, 2.578], [2.258, 0.989, 4.941], [9.477, 8.693, 8.506], [4.747, 5.081, 1.029], [7.342, 2.647, 7.616], [4.688, 7.044, 7.094], [7.151, 7.912, 6.795], [7.044, 4.668, 5.861], [8.983, 2.62, 9.936], [9.514, 7.015, 1.14], [3.176, 7.006, 10.404], [2.832, 9.21, 8.857], [2.23, 3.131, 6.856], [8.549, 2.407, 5.378], [6.741, 4.426, 10.074], [0.869, 5.185, 8.585], [9.114, 9.956, 5.589], [0.038, 5.137, 5.991], [6.021, 9.955, 8.926], [4.2, 4.467, 5.631], [3.268, 3.026, 9.365], [3.003, 8.954, 4.087], [1.857, 1.068, 8.495], [9.925, 3.235, 7.677], [1.761, 2.364, 1.725], [6.504, 1.469, 0.145]], "Sc": [[4.522, 8.669, 9.996], [3.771, 2.529, 5.284], [7.684, 3.171, 0.877]], "Si": [[7.207, 3.08, 5.9], [5.692, 7.833, 6.083], [2.958, 2.214, 8.004], [6.706, 10.411, 10.347], [0.517, 5.422, 4.322], [10.121, 7.663, 2.574], [9.539, 10.057, 9.367], [10.179, 4.861, 7.558], [6.252, 1.49, 3.635], [6.218, 5.662, 0.525], [3.348, 6.026, 1.199], [2.108, 3.743, 2.615], [8.758, 2.314, 8.398], [2.107, 10.455, 9.728], [8.907, 5.649, 1.947], [8.872, 10.232, 3.96], [2.39, 7.556, 3.402]]}}, "run_times": ["a learned potential's quench at 7 K/ps in LAMMPS, 4 melts to a run, 4 runs (397 to 402 atoms): 4,119 to 4,234 s each on 4 vCPUs (AMD EPYC).", "a learned potential's quench of 6 small cells in LAMMPS (83 atoms): 225 s on 4 vCPUs (AMD EPYC).", "r²SCAN relaxation, 6 runs (78 to 83 atoms): 45 to 243 s each on 16 vCPUs (AMD EPYC, Intel Xeon).", "r²SCAN single point, 6 runs (78 to 83 atoms): 8 to 29 s each on 16 vCPUs (AMD EPYC, Intel Xeon).", "HSE06 single point, 6 runs (78 to 83 atoms): 25 to 48 s each on 16 vCPUs (Intel Xeon)."]}